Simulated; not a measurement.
{"material": "amorphous Ge₁₉Se₆₉.₇Te₁₁.₃", "family": "chalcogenide glasses", "design": {"Ge": 19, "As": 0, "Sb": 0, "Si": 0, "Ga": 0, "chalcogens": {"Se": 86, "Te": 14}}, "nominal_atomic_percent": {"Ge": 19, "Se": 69.66, "Te": 11.34}, "method": "One small cell of this glass, which a learned potential quenched from the melt. r²SCAN-D3 in the DFT code relaxed the atoms without spin, in a cell whose volume the potential had set, and HSE06 was run on the result. A gap lies between a cell's highest filled and lowest empty levels at Γ. The gap without tail states leaves about four orbitals per hundred atoms out of each band. The formation energy is from the elements' crystals, with no correction. The quench is many orders of magnitude faster than any real melt's, and the glass has no hydrogen or pores, so a deposited film may be denser or lighter. This composition may crystallise or unmix when it is really melted. In tests r²SCAN-D3 lowered the potential's resting cells by 20 to 75 meV/atom, so the potential's structures are approximate.", "check_against_measurements": "None of these values has been checked against measurements.", "atoms_in_the_cell": {"Ge": 15, "Se": 55, "Te": 9}, "shows_crystalline_order": false, "formation_energy_ev_per_atom": -0.077, "r2scan_gap_ev": 1.194, "r2scan_gap_without_tail_states_ev": 1.53, "hse06_gap_ev": 1.71, "hse06_gap_without_tail_states_ev": 2.077, "relaxation": {"converged": true, "steps": 41, "energy_change_ev": -2.471, "largest_force_left_ev_per_angstrom": 0.029}, "structure_from_the_learned_potential": {"cubic_cell_side_angstrom": 13.755, "positions_angstrom": {"Ge": [[4.266, 10.008, 10.335], [0.882, 1.406, 2.764], [1.24, 3.419, 13.631], [8.869, 2.901, 7.541], [8.271, 6.453, 2.338], [12.531, 12.184, 2.616], [5.384, 2.877, 6.87], [1.675, 8.033, 6.421], [5.272, 7.596, 6.659], [9.732, 0.239, 0.885], [2.739, 1.829, 5.661], [13.703, 5.411, 11.096], [9.926, 13.389, 8.596], [9.467, 3.674, 1.778], [2.201, 11.063, 8.255]], "Se": [[9.697, 5.148, 7.437], [8.137, 7.313, 4.568], [5.647, 8.075, 10.499], [11.278, 10.649, 3.968], [3.314, 6.926, 7.773], [12.932, 0.31, 4.01], [9.15, 10.759, 2.964], [3.675, 8.278, 3.35], [9.153, 0.42, 3.188], [9.462, 9.384, 1.042], [1.461, 10.39, 6.116], [10.468, 5.814, 1.686], [2.329, 4.429, 1.73], [7.425, 8.184, 0.94], [3.902, 3.886, 5.317], [12.936, 7.643, 10.728], [10.74, 1.44, 7.306], [0.512, 2.186, 6.45], [0.818, 1.13, 0.405], [12.056, 7.416, 5.52], [7.208, 4.339, 2.071], [9.969, 2.385, 13.621], [11.654, 12.629, 0.452], [7.704, 2.759, 9.624], [2.169, 8.397, 13.639], [13.359, 7.448, 7.46], [5.908, 12.905, 4.841], [0.607, 3.76, 3.199], [6.307, 5.969, 5.248], [2.715, 3.45, 11.751], [10.099, 0.025, 10.944], [0.927, 11.145, 2.314], [11.316, 11.525, 8.015], [1.101, 3.947, 7.934], [4.738, 1.426, 12.957], [10.233, 2.484, 3.688], [7.405, 2.355, 5.752], [10.202, 9.86, 9.253], [11.223, 8.043, 12.286], [2.307, 5.655, 11.028], [12.983, 3.948, 9.345], [12.983, 4.619, 13.2], [7.64, 12.853, 8.241], [4.581, 11.275, 8.342], [4.214, 9.376, 0.314], [4.81, 9.365, 5.106], [1.928, 9.559, 10.075], [12.275, 0.912, 10.922], [4.087, 0.954, 7.422], [2.937, 0.582, 3.644], [1.163, 13.161, 8.703], [4.527, 11.408, 12.271], [7.952, 12.89, 13.463], [10.679, 10.224, 11.534], [1.891, 7.021, 4.275]], "Te": [[11.312, 4.947, 5.507], [5.542, 11.467, 2.767], [7.055, 8.391, 8.404], [4.735, 13.688, 10.926], [5.81, 4.338, 8.977], [0.035, 12.618, 10.926], [6.045, 0.038, 1.104], [0.431, 10.298, 13.74], [7.974, 11.846, 5.917]]}}, "structure_relaxed_by_dft": {"cubic_cell_side_angstrom": 13.755, "positions_angstrom": {"Ge": [[4.092, 9.4, 11.176], [0.93, 1.434, 2.877], [1.564, 3.487, 13.734], [8.777, 2.784, 7.578], [8.271, 6.601, 2.327], [12.613, 12.198, 2.484], [5.271, 2.882, 7.105], [1.555, 8.244, 6.345], [5.202, 7.937, 6.236], [9.956, 0.559, 1.002], [2.627, 1.794, 5.95], [0.128, 5.497, 11.118], [10.074, 13.234, 8.458], [9.694, 3.967, 1.933], [2.297, 11.063, 8.682]], "Se": [[9.518, 5.037, 7.592], [8.303, 6.92, 4.701], [5.608, 7.799, 10.183], [11.365, 10.495, 3.628], [3.303, 7.087, 7.408], [12.775, 0.396, 3.837], [9.185, 10.972, 2.874], [3.425, 7.442, 3.429], [9.236, 0.689, 3.268], [9.085, 9.785, 0.795], [1.922, 10.591, 6.373], [10.573, 6.171, 1.844], [2.653, 4.285, 1.944], [7.283, 8.337, 1.008], [3.648, 3.936, 5.712], [12.782, 7.619, 11.389], [10.674, 1.406, 7.214], [0.399, 2.248, 6.658], [0.9, 1.242, 0.5], [11.96, 7.276, 5.787], [7.366, 4.464, 1.756], [10.742, 2.664, 0.265], [11.514, 12.597, 0.399], [7.751, 2.407, 9.69], [1.569, 8.188, 13.684], [13.355, 7.789, 7.623], [5.857, 12.473, 5.006], [0.83, 3.786, 3.338], [6.232, 5.996, 5.261], [2.983, 3.506, 11.815], [10.275, 13.495, 10.82], [1.089, 11.494, 2.128], [11.685, 11.571, 7.789], [1.175, 4.132, 7.925], [4.248, 0.802, 0.003], [10.171, 2.799, 3.962], [7.205, 2.397, 5.835], [10.21, 9.774, 7.753], [10.643, 7.154, 10.425], [2.485, 5.641, 10.904], [13.027, 4.085, 9.414], [13.395, 4.773, 13.316], [7.803, 12.605, 8.184], [4.607, 11.451, 9.092], [3.903, 8.095, 13.294], [4.568, 9.272, 4.322], [1.786, 9.441, 10.338], [12.215, 1.129, 10.768], [4.048, 0.901, 7.61], [2.828, 0.484, 3.977], [1.018, 13.052, 8.649], [4.669, 11.131, 12.698], [8.011, 0.058, 13.424], [9.829, 9.265, 10.072], [1.156, 7.753, 4.049]], "Te": [[11.514, 4.817, 5.962], [5.817, 11.809, 2.591], [6.727, 8.875, 8.165], [4.462, 13.185, 11.163], [5.989, 4.192, 9.232], [0.678, 13.698, 11.101], [6.248, 0.653, 1.439], [0.908, 10.615, 13.471], [7.992, 11.259, 6.024]]}}, "run_times": ["a learned potential's quench at 0.5 K/ps in LAMMPS, 4 melts to a run, 4 runs (399 to 401 atoms): 5,923 to 7,379 s each on 4 vCPUs (AMD EPYC).", "a learned potential's quench of 6 small cells in LAMMPS (79 atoms): 308 s on 4 vCPUs (AMD EPYC).", "r²SCAN-D3 relaxation, 6 runs (79 atoms): 323 to 891 s each on 16 vCPUs (AMD EPYC).", "r²SCAN-D3 single point, 6 runs (79 atoms): 10 to 37 s each on 16 vCPUs (AMD EPYC, Intel Xeon).", "HSE06 single point, 6 runs (79 atoms): 30 to 80 s each on 16 vCPUs (AMD EPYC, Intel Xeon)."]}